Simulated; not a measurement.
{"subject": "Diffusion of Al along the Σ3 (112)[1-10] symmetric tilt boundary of Mo (bcc)", "series": ["Solutes and the host's own atoms diffusing along the Σ3 (112)[1-10] symmetric tilt boundary of Mo (bcc), in which the moving element changes", "Diffusion of Al along grain boundaries of Mo (bcc), in which the boundary changes", "Diffusion of Al along the Σ3 (112)[1-10] symmetric tilt boundary of metals, in which the host changes"], "method": "Plane-wave PAW r²SCAN, at a cutoff of 450 eV, with no spin–orbit coupling, zero-point energy, tunnelling or entropy. The periodic cell has 120 sites and one defect, 8.9 Å from its images. Its size is fixed, as are the atoms at its second boundary, 12.9 Å away. The perfect crystal's cell has 128 sites, and meshes that are about as dense. A learned potential proposed the defect's forms and the hops between them, some of several atoms at once, within about 4.5 Å of the boundary. An optimiser of ours then relaxed on r²SCAN's forces the forms that might be lowest, and the forms and saddles of the lowest routes, aiming at 0.03 eV/Å, on 6 k-points and with a Gaussian smearing of 0.25 eV. Those runs had no spin. It passed by those of the host's hops that the potential, corrected by the case's DFT results, put about 0.3 eV or more under their route's top. Hops in which atoms pass from site to site in a ring round the cell were left out. Each relaxed hop was traced from end to end, in steps that move no atom by more than about 1 Å, so a short one may have no points but its ends and its top. No frequencies were calculated. Each energy is a single point on 30 k-points, with a search for lower electronic states, extrapolated from a smearing of 0.15 eV. There the program solves a few k-points and interpolates to the rest, and the search's trials take a coarser mesh. The other methods are such single points on r²SCAN's deciding structures, on 30 k-points, scaled to their own volume of Mo: PBEsol (300 eV, lengths × 0.9932) and RPBE (300 eV, lengths × 1.008). Lengths, charges and moments are r²SCAN's. A route is a chain of hops that carries Al on without end, at least partly along the named direction, and its migration barrier is its highest point over that defect's lowest form. A guest and its vacancy or extra atom travel together, within about half the cell's width, so routes on which they part are left out. Each activation energy counts from the lowest state in its own cell, so where the boundary binds the mover it can have a higher one than the crystal and still carry more. An activation energy adds the cost of forming that defect from the lowest state of Al in the same cell, with the host's atoms taken from or given to the perfect crystal.", "known_errors": "In random cases without a gap, a second search, twice as hard and on another potential, changed the easiest direction's value by 0.03 eV on average (2% of the mean value), and by over 0.1 eV in 4 of 32, and the other direction's by 0.02 eV on average (1% of the mean value), and by over 0.1 eV in 3 of 32. In tests, mostly of metals' grain boundaries, a new search in a cell of about twice the area changed the easiest direction's value by 0.15 eV on average (8% of the mean value), and by over 0.1 eV in 7 of 12, and the other direction's by 0.13 eV on average (6% of the mean value), and by over 0.1 eV in 3 of 11. One ordered boundary or interface at 0 K isn't a real one, which is more disordered and has many routes.", "lab_check": "This sort missed its lab check, of activation energies in metals. Differences between guests in one metal were off by 0.41 eV, or 148% of their measured size. Differences between metals' self-diffusion were off by 0.50 eV, or 54% of their measured size. Most guests' measurements are of the triple product, which includes segregation, and were compared with the route's top over the guest in the perfect crystal. The median of three of our higher-energy boundaries stood for a polycrystal. Each was taken in its easiest direction, though a real polycrystal needs the harder ones too.", "clean_boundary": {"method": "r²SCAN", "crystal": "bcc", "sigma": 3, "disorientation_deg": 60.0, "energy_J_m2": 0.627, "excess_volume_A": 0.07, "work_of_separation_J_m2": 5.64, "roomiest_hole_radius_A": 1.95, "roomiest_hole_radius_in_the_bulk_A": 1.76, "repeat_in_coincidence_cells": 1, "found_by": "A search of 3,682 trials on interatomic potentials, ranked by the learned PET-MAD, varied the grains' slide, the boundary's number of atoms and its repeat, at the crystal's composition. r²SCAN relaxed the lowest candidates, and this is the lowest of those that ended soundly, or the simplest that ties with it."}, "in_the_perfect_crystal": [{"defect": "Al on a site", "searched": {"PET-MAD": {"starts": 5, "forms": 1}, "r²SCAN": {"forms": 1}}, "forms": [{"form": "A", "Al": {"neighbours_A": {"Mo": [2.76, 2.76, 2.76, 2.76, 2.76, 2.76, 2.76, 2.76, 3.11, 3.11, 3.11, 3.11, 3.11, 3.11]}, "next_atom_beyond_those_A": 4.46, "Voronoi_volume_A3": 15.9, "from_the_nearest_Mo_site_A": 0.0, "Bader_charge_e": 1.03}, "over_the_lowest_form_eV": {"r²SCAN": 0.0}}], "lowest_form_over_the_lowest_state_of_Al_here_eV": {"r²SCAN": 0.0, "PBEsol": 0.0, "RPBE": 0.0}}, {"defect": "Al in place of Mo, with one Mo vacancy", "searched": {"PET-MAD": {"starts": 25, "forms": 7, "paths": 24}, "r²SCAN": {"forms": 8, "paths": 5, "further_tops_looked_at": 4}}, "forms": [{"form": "A", "Al": {"neighbours_A": {"Mo": [2.73, 2.73, 2.73, 2.78, 2.78, 2.78, 2.86, 3.03, 3.03, 3.03, 3.18, 3.18, 3.18]}, "next_atom_beyond_those_A": 4.33, "Voronoi_volume_A3": 17.6, "from_the_nearest_Mo_site_A": 0.13, "Bader_charge_e": 0.94}, "emptiest_Mo_site_before_it_was_emptied": {"neighbours_A": {"Mo": [2.73, 2.73, 2.73, 2.73, 2.73, 2.73, 2.73, 2.73, 3.15, 3.15, 3.15, 3.15, 3.15, 3.15]}, "next_atom_beyond_those_A": 4.46, "Voronoi_volume_A3": 15.6}, "nearest_atom_to_that_site_now_A": 2.6, "Al_to_that_A": 2.6, "over_the_lowest_form_eV": {"r²SCAN": 0.0}}, {"form": "B", "Al": {"neighbours_A": {"Mo": [2.76, 2.76, 2.76, 2.76, 2.76, 2.76, 2.76, 2.77, 3.11, 3.11, 3.11, 3.11, 3.11, 3.11]}, "next_atom_beyond_those_A": 4.46, "Voronoi_volume_A3": 15.9, "from_the_nearest_Mo_site_A": 0.01, "Bader_charge_e": 1.02}, "emptiest_Mo_site_before_it_was_emptied": {"neighbours_A": {"Mo": [2.73, 2.73, 2.73, 2.73, 2.73, 2.73, 2.73, 2.73, 3.15, 3.15, 3.15, 3.15, 3.15, 3.15]}, "next_atom_beyond_those_A": 4.46, "Voronoi_volume_A3": 15.6}, "nearest_atom_to_that_site_now_A": 2.7, "Al_to_that_A": 5.22, "over_the_lowest_form_eV": {"r²SCAN": 0.08}}, {"form": "C", "Al": {"neighbours_A": {"Mo": [2.75, 2.76, 2.76, 2.76, 2.76, 2.76, 2.76, 2.76, 3.1, 3.1, 3.1, 3.1, 3.11]}, "next_atom_beyond_those_A": 4.44, "Voronoi_volume_A3": 16.2, "from_the_nearest_Mo_site_A": 0.0, "Bader_charge_e": 0.92}, "emptiest_Mo_site_before_it_was_emptied": {"neighbours_A": {"Mo": [2.73, 2.73, 2.73, 2.73, 2.73, 2.73, 2.73, 2.73, 3.15, 3.15, 3.15, 3.15, 3.15, 3.15]}, "next_atom_beyond_those_A": 4.46, "Voronoi_volume_A3": 15.6}, "nearest_atom_to_that_site_now_A": 2.71, "Al_to_that_A": 3.15, "over_the_lowest_form_eV": {"r²SCAN": 0.32}}], "lowest_form_over_the_lowest_state_of_Al_here_eV": {"r²SCAN": 2.97, "PBEsol": 2.89, "RPBE": 2.67}, "main_hops": [{"hop": 1, "between_forms": ["A", "A"], "atoms_that_move_A": [["Al", 2.47]], "Al_at_the_top": {"neighbours_A": {"Mo": [2.66, 2.66, 2.66, 2.66, 2.66, 2.66]}, "next_atom_beyond_those_A": 3.39, "Voronoi_volume_A3": 19.4, "Bader_charge_e": 1.1}, "top_over_its_two_ends_eV": {"r²SCAN": [0.77, 0.77]}, "top_over_the_lowest_form_eV": {"r²SCAN": 0.77}}, {"hop": 2, "between_forms": ["A", "C"], "atoms_that_move_A": [["Mo", 2.68]], "Mo_at_the_top": {"neighbours_A": {"Mo": [2.64, 2.65, 2.66, 2.69, 2.69], "Al": [2.7]}, "next_atom_beyond_those_A": 3.28, "Voronoi_volume_A3": 19.2, "Bader_charge_e": -0.08}, "top_over_its_two_ends_eV": {"r²SCAN": [1.48, 1.16]}, "top_over_the_lowest_form_eV": {"r²SCAN": 1.48}}], "lowest_route_in_any_direction": {"hops_in_a_repeat": 5, "repeat_A": 2.74, "highest_hop": 2, "migration_barrier_eV": {"r²SCAN": 1.48, "PBEsol": 1.38, "RPBE": 1.31}}}, {"defect": "Al as an interstitial, or on a site beside an interstitial Mo atom", "not_calculated": "The learned potential put this defect's forms, and any routes that it found, over 1 eV above another's."}], "at_the_boundary": [{"defect": "Al on a site", "searched": {"PET-MAD": {"starts": 20, "forms": 4}, "r²SCAN": {"forms": 4}}, "forms": [{"form": "A", "Al": {"height_A": 1.38, "neighbours_A": {"Mo": [2.7, 2.72, 2.72, 2.72, 2.75, 2.78, 2.82, 2.82, 3.03, 3.11, 3.11, 3.11, 3.11]}, "next_atom_beyond_those_A": 3.81, "Voronoi_volume_A3": 16.0, "from_the_nearest_Mo_site_A": 0.07, "Bader_charge_e": 1.0}, "over_the_lowest_form_eV": {"r²SCAN": 0.0}}, {"form": "B", "Al": {"height_A": 0.0, "neighbours_A": {"Mo": [2.75, 2.76, 2.76, 2.78, 2.79, 2.79, 2.79, 2.8, 3.11, 3.11, 3.12, 3.12, 3.19, 3.2]}, "next_atom_beyond_those_A": 4.44, "Voronoi_volume_A3": 16.3, "from_the_nearest_Mo_site_A": 0.06, "Bader_charge_e": 1.01}, "over_the_lowest_form_eV": {"r²SCAN": 0.06}}, {"form": "C", "Al": {"height_A": 3.9, "neighbours_A": {"Mo": [2.73, 2.76, 2.76, 2.76, 2.76, 2.76, 2.76, 2.76, 3.05, 3.11, 3.11, 3.11, 3.11, 3.11]}, "next_atom_beyond_those_A": 4.45, "Voronoi_volume_A3": 15.8, "from_the_nearest_Mo_site_A": 0.01, "Bader_charge_e": 1.05}, "over_the_lowest_form_eV": {"r²SCAN": 0.12}}], "lowest_form_over_the_lowest_state_of_Al_here_eV": {"r²SCAN": 0.0, "PBEsol": 0.0, "RPBE": 0.0}}, {"defect": "Al in place of Mo, with one Mo vacancy", "searched": {"PET-MAD": {"starts": 111, "forms": 89, "paths": 228}, "r²SCAN": {"forms": 13, "paths": 10, "further_tops_looked_at": 9}}, "forms": [{"form": "A", "Al": {"height_A": 1.34, "neighbours_A": {"Mo": [2.67, 2.68, 2.68, 2.81, 2.86, 2.86, 2.91, 2.97, 2.98, 2.98]}, "next_atom_beyond_those_A": 3.29, "Voronoi_volume_A3": 17.9, "from_the_nearest_Mo_site_A": 0.3, "Bader_charge_e": 1.0}, "emptiest_Mo_site_before_it_was_emptied": {"height_A": 1.36, "neighbours_A": {"Mo": [2.69, 2.71, 2.71, 2.72, 2.73, 2.73, 2.77, 2.77, 3.13, 3.14, 3.14, 3.17, 3.17]}, "next_atom_beyond_those_A": 3.85, "Voronoi_volume_A3": 15.9}, "nearest_atom_to_that_site_now_A": 2.43, "Al_to_that_A": 2.43, "over_the_lowest_form_eV": {"r²SCAN": 0.0}}, {"form": "B", "Al": {"height_A": 1.4, "neighbours_A": {"Mo": [2.7, 2.7, 2.71, 2.71, 2.78, 2.81, 2.81, 2.83, 2.99, 3.11, 3.11, 3.11, 3.11]}, "next_atom_beyond_those_A": 3.82, "Voronoi_volume_A3": 16.0, "from_the_nearest_Mo_site_A": 0.07, "Bader_charge_e": 1.0}, "emptiest_Mo_site_before_it_was_emptied": {"height_A": 1.36, "neighbours_A": {"Mo": [2.69, 2.71, 2.71, 2.72, 2.73, 2.73, 2.77, 2.77, 3.13, 3.14, 3.14, 3.17, 3.17]}, "next_atom_beyond_those_A": 3.85, "Voronoi_volume_A3": 15.9}, "nearest_atom_to_that_site_now_A": 2.55, "Al_to_that_A": 4.45, "over_the_lowest_form_eV": {"r²SCAN": 0.01}}, {"form": "C", "Al": {"height_A": 1.36, "neighbours_A": {"Mo": [2.68, 2.68, 2.76, 2.77, 2.77, 2.77, 2.89, 3.0, 3.0, 3.14, 3.21, 3.22]}, "next_atom_beyond_those_A": 3.68, "Voronoi_volume_A3": 17.9, "from_the_nearest_Mo_site_A": 0.13, "Bader_charge_e": 0.97}, "emptiest_Mo_site_before_it_was_emptied": {"height_A": 1.36, "neighbours_A": {"Mo": [2.69, 2.71, 2.71, 2.72, 2.73, 2.73, 2.77, 2.77, 3.13, 3.14, 3.14, 3.17, 3.17]}, "next_atom_beyond_those_A": 3.85, "Voronoi_volume_A3": 15.9}, "nearest_atom_to_that_site_now_A": 2.58, "Al_to_that_A": 2.6, "over_the_lowest_form_eV": {"r²SCAN": 0.02}}, {"form": "D", "Al": {"height_A": 2.54, "neighbours_A": {"Mo": [2.74, 2.74, 2.75, 2.76, 2.77, 2.78, 2.88, 3.0, 3.03, 3.05, 3.16, 3.18, 3.19]}, "next_atom_beyond_those_A": 4.29, "Voronoi_volume_A3": 17.6, "from_the_nearest_Mo_site_A": 0.14, "Bader_charge_e": 0.86}, "emptiest_Mo_site_before_it_was_emptied": {"height_A": 1.36, "neighbours_A": {"Mo": [2.69, 2.71, 2.71, 2.72, 2.73, 2.73, 2.77, 2.77, 3.13, 3.14, 3.14, 3.17, 3.17]}, "next_atom_beyond_those_A": 3.85, "Voronoi_volume_A3": 15.9}, "nearest_atom_to_that_site_now_A": 2.56, "Al_to_that_A": 2.57, "over_the_lowest_form_eV": {"r²SCAN": 0.12}}, {"form": "E", "Al": {"height_A": 1.36, "neighbours_A": {"Mo": [2.69, 2.71, 2.71, 2.72, 2.74, 2.8, 2.82, 2.82, 3.01, 3.07, 3.07, 3.12, 3.13]}, "next_atom_beyond_those_A": 3.93, "Voronoi_volume_A3": 15.9, "from_the_nearest_Mo_site_A": 0.08, "Bader_charge_e": 0.97}, "emptiest_Mo_site_before_it_was_emptied": {"height_A": 1.36, "neighbours_A": {"Mo": [2.69, 2.71, 2.71, 2.72, 2.73, 2.73, 2.77, 2.77, 3.13, 3.14, 3.14, 3.17, 3.17]}, "next_atom_beyond_those_A": 3.85, "Voronoi_volume_A3": 15.9}, "nearest_atom_to_that_site_now_A": 2.57, "Al_to_that_A": 3.79, "over_the_lowest_form_eV": {"r²SCAN": 0.13}}, {"form": "F", "Al": {"height_A": 1.19, "neighbours_A": {"Mo": [2.75, 2.77, 2.77, 2.77, 2.78, 2.8, 2.87, 3.04, 3.04, 3.17, 3.18, 3.18]}, "next_atom_beyond_those_A": 3.65, "Voronoi_volume_A3": 18.5, "from_the_nearest_Mo_site_A": 0.18, "Bader_charge_e": 0.79}, "emptiest_Mo_site_before_it_was_emptied": {"height_A": 1.36, "neighbours_A": {"Mo": [2.69, 2.71, 2.71, 2.72, 2.73, 2.73, 2.77, 2.77, 3.13, 3.14, 3.14, 3.17, 3.17]}, "next_atom_beyond_those_A": 3.85, "Voronoi_volume_A3": 15.9}, "nearest_atom_to_that_site_now_A": 2.54, "Al_to_that_A": 2.54, "over_the_lowest_form_eV": {"r²SCAN": 0.25}}, {"form": "G", "Al": {"height_A": 1.45, "neighbours_A": {"Mo": [2.7, 2.71, 2.75, 2.77, 2.8, 2.81, 2.93, 2.96, 2.98, 3.01, 3.19, 3.25]}, "next_atom_beyond_those_A": 3.77, "Voronoi_volume_A3": 17.9, "from_the_nearest_Mo_site_A": 0.24, "Bader_charge_e": 0.89}, "emptiest_Mo_site_before_it_was_emptied": {"height_A": 2.61, "neighbours_A": {"Mo": [2.71, 2.71, 2.72, 2.73, 2.73, 2.73, 2.73, 2.76, 3.14, 3.14, 3.14, 3.14, 3.15, 3.19]}, "next_atom_beyond_those_A": 4.44, "Voronoi_volume_A3": 15.6}, "nearest_atom_to_that_site_now_A": 2.49, "Al_to_that_A": 2.49, "over_the_lowest_form_eV": {"r²SCAN": 0.32}}, {"form": "H", "Al": {"height_A": 2.61, "neighbours_A": {"Mo": [2.74, 2.75, 2.75, 2.76, 2.76, 2.76, 2.78, 2.78, 3.07, 3.08, 3.09, 3.11, 3.11]}, "next_atom_beyond_those_A": 4.42, "Voronoi_volume_A3": 16.1, "from_the_nearest_Mo_site_A": 0.03, "Bader_charge_e": 0.88}, "emptiest_Mo_site_before_it_was_emptied": {"height_A": 1.36, "neighbours_A": {"Mo": [2.69, 2.71, 2.71, 2.72, 2.73, 2.73, 2.77, 2.77, 3.13, 3.14, 3.14, 3.17, 3.17]}, "next_atom_beyond_those_A": 3.85, "Voronoi_volume_A3": 15.9}, "nearest_atom_to_that_site_now_A": 2.56, "Al_to_that_A": 3.17, "over_the_lowest_form_eV": {"r²SCAN": 0.38}}, {"form": "I", "Al": {"height_A": 2.61, "neighbours_A": {"Mo": [2.74, 2.74, 2.76, 2.76, 2.77, 2.77, 2.87, 2.99, 3.0, 3.04, 3.17, 3.17, 3.21]}, "next_atom_beyond_those_A": 4.35, "Voronoi_volume_A3": 17.4, "from_the_nearest_Mo_site_A": 0.11, "Bader_charge_e": 0.88}, "emptiest_Mo_site_before_it_was_emptied": {"height_A": 2.61, "neighbours_A": {"Mo": [2.71, 2.71, 2.72, 2.73, 2.73, 2.73, 2.73, 2.76, 3.14, 3.14, 3.14, 3.14, 3.15, 3.19]}, "next_atom_beyond_those_A": 4.44, "Voronoi_volume_A3": 15.6}, "nearest_atom_to_that_site_now_A": 2.62, "Al_to_that_A": 2.62, "over_the_lowest_form_eV": {"r²SCAN": 0.52}}], "lowest_form_over_the_lowest_state_of_Al_here_eV": {"r²SCAN": 2.58, "PBEsol": 2.56, "RPBE": 2.35}, "main_hops": [{"hop": 1, "between_forms": ["A", "C"], "atoms_that_move_A": [["Al", 2.3]], "Al_at_the_top": {"height_A": 1.25, "neighbours_A": {"Mo": [2.64, 2.64, 2.67, 2.71, 2.71, 2.78, 2.93]}, "next_atom_beyond_those_A": 3.29, "Voronoi_volume_A3": 19.2, "Bader_charge_e": 1.05}, "top_over_its_two_ends_eV": {"r²SCAN": [0.35, 0.33]}, "top_over_the_lowest_form_eV": {"r²SCAN": 0.35}}, {"hop": 2, "between_forms": ["G", "D"], "atoms_that_move_A": [["Al", 2.36]], "Al_at_the_top": {"height_A": 1.94, "neighbours_A": {"Mo": [2.66, 2.67, 2.67, 2.67, 2.68, 2.68]}, "next_atom_beyond_those_A": 3.31, "Voronoi_volume_A3": 19.3, "Bader_charge_e": 1.05}, "top_over_its_two_ends_eV": {"r²SCAN": [0.53, 0.72]}, "top_over_the_lowest_form_eV": {"r²SCAN": 0.85}}, {"hop": 3, "between_forms": ["C", "one that isn't listed"], "atoms_that_move_A": [["Mo", 2.41]], "Mo_at_the_top": {"height_A": 0.24, "neighbours_A": {"Mo": [2.6, 2.6, 2.76, 2.76, 2.81, 3.14], "Al": [2.91]}, "next_atom_beyond_those_A": 3.28, "Voronoi_volume_A3": 19.6, "Bader_charge_e": 0.12}, "top_over_the_lowest_form_eV": {"r²SCAN": 1.22}}, {"hop": 4, "between_forms": ["A", "E"], "atoms_that_move_A": [["Mo", 2.43]], "Mo_at_the_top": {"height_A": 0.24, "neighbours_A": {"Mo": [2.6, 2.6, 2.75, 2.75, 2.78, 2.95, 3.17, 3.27, 3.27], "Al": [3.16]}, "next_atom_beyond_those_A": 3.61, "Voronoi_volume_A3": 19.5, "Bader_charge_e": 0.12}, "top_over_its_two_ends_eV": {"r²SCAN": [1.22, 1.09]}, "top_over_the_lowest_form_eV": {"r²SCAN": 1.22}}, {"hop": 5, "between_forms": ["F", "E"], "atoms_that_move_A": [["Mo", 2.69]], "Mo_at_the_top": {"height_A": 1.32, "neighbours_A": {"Mo": [2.62, 2.64, 2.64, 2.77, 2.78, 2.87, 3.1, 3.1], "Al": [3.04]}, "next_atom_beyond_those_A": 3.56, "Voronoi_volume_A3": 19.1, "Bader_charge_e": 0.05}, "top_over_its_two_ends_eV": {"r²SCAN": [1.03, 1.15]}, "top_over_the_lowest_form_eV": {"r²SCAN": 1.28}}, {"hop": 6, "between_forms": ["A", "one that isn't listed"], "atoms_that_move_A": [["Mo", 2.59]], "Mo_at_the_top": {"height_A": 1.8, "neighbours_A": {"Mo": [2.66, 2.66, 2.66, 2.69, 2.72, 2.73]}, "next_atom_beyond_those_A": 3.04, "Voronoi_volume_A3": 19.0, "Bader_charge_e": 0.06}, "top_over_the_lowest_form_eV": {"r²SCAN": 1.4}}, {"hop": 7, "between_forms": ["one that isn't listed", "one that isn't listed"], "atoms_that_move_A": [["Mo", 2.62]], "Mo_at_the_top": {"height_A": 1.74, "neighbours_A": {"Mo": [2.6, 2.63, 2.7, 2.73, 2.74, 2.76]}, "next_atom_beyond_those_A": 3.1, "Voronoi_volume_A3": 19.1, "Bader_charge_e": 0.11}, "top_over_the_lowest_form_eV": {"r²SCAN": 1.42}}, {"hop": 8, "between_forms": ["H", "I"], "atoms_that_move_A": [["Mo", 2.63]], "Mo_at_the_top": {"height_A": 1.83, "neighbours_A": {"Mo": [2.63, 2.65, 2.65, 2.71, 2.74], "Al": [2.7]}, "next_atom_beyond_those_A": 3.17, "Voronoi_volume_A3": 19.0, "Bader_charge_e": -0.1}, "top_over_its_two_ends_eV": {"r²SCAN": [1.12, 0.99]}, "top_over_the_lowest_form_eV": {"r²SCAN": 1.51}}], "lowest_route_along_[1-10]": {"hops_in_a_repeat": 14, "repeat_A": {"[1-10]": 4.46, "[11-1]": 0.0}, "highest_hop": 8, "migration_barrier_eV": {"r²SCAN": 1.51, "PBEsol": 1.43, "RPBE": 1.36}}, "lowest_route_along_[11-1]": {"hops_in_a_repeat": 5, "repeat_A": {"[1-10]": 0.0, "[11-1]": 2.73}, "highest_hop": 5, "migration_barrier_eV": {"r²SCAN": 1.28, "PBEsol": 1.19, "RPBE": 1.14}}}, {"defect": "Al as an interstitial, or on a site beside an interstitial Mo atom", "not_calculated": "The learned potential put this defect's forms, and any routes that it found, over 1 eV above another's."}], "result": {"in the perfect crystal": {"carried_in_r²SCAN_by": "Al in place of Mo, with one Mo vacancy", "activation_energy_eV": {"r²SCAN": 4.45, "PBEsol": 4.27, "RPBE": 3.99}}, "along [1-10]": {"carried_in_r²SCAN_by": "Al in place of Mo, with one Mo vacancy", "activation_energy_eV": {"r²SCAN": 4.09, "PBEsol": 3.99, "RPBE": 3.7}}, "along [11-1]": {"carried_in_r²SCAN_by": "Al in place of Mo, with one Mo vacancy", "activation_energy_eV": {"r²SCAN": 3.86, "PBEsol": 3.75, "RPBE": 3.48}}, "segregation_energy_eV_negative_if_bound": {"r²SCAN": -0.03, "PBEsol": 0.01, "RPBE": -0.02}, "easiest_top_over_the_lowest_state_in_the_perfect_crystal_eV": {"r²SCAN": 3.83, "PBEsol": 3.76, "RPBE": 3.47}, "easiest_direction_less_the_perfect_crystal_eV": {"r²SCAN": -0.59, "PBEsol": -0.52, "RPBE": -0.5}, "agreement": "The methods agree on the sign. In r²SCAN, PBEsol and RPBE the activation energy is lower along the boundary. They span 0.09 eV, or 15% of the largest.", "with_the_segregation_energy_counted": {"about": "That difference plus the segregation energy is the change in the activation energy of the flux of Al, while it's dilute and in equilibrium with the perfect crystal. A strongly bound one soon fills its sites, and then gains less.", "easiest_direction_less_the_perfect_crystal_eV": {"r²SCAN": -0.62, "PBEsol": -0.51, "RPBE": -0.52}, "agreement": "The methods agree on the sign. In r²SCAN, PBEsol and RPBE that flux has a lower activation energy along the boundary. They span 0.11 eV, or 18% of the largest."}, "log10_rates": {"about": "The common logarithm of (kT/h) exp(−E/kT), per second, with that activation energy as E. The prefactor is assumed, and entropies and correlation are left out, so it may be off by a few powers of ten.", "at_100_C": {"easiest direction": {"r²SCAN": -39.2, "PBEsol": -37.8, "RPBE": -34.1, "spread": 5.1}, "perfect crystal": {"r²SCAN": -47.2, "PBEsol": -44.8, "RPBE": -41.0, "spread": 6.2}}, "at_400_C": {"easiest direction": {"r²SCAN": -15.8, "PBEsol": -14.9, "RPBE": -12.9, "spread": 2.9}, "perfect crystal": {"r²SCAN": -20.2, "PBEsol": -18.8, "RPBE": -16.7, "spread": 3.5}}}}, "structures": {"of": "Al in place of Mo, with one Mo vacancy, at the boundary, relaxed in r²SCAN", "cell_A": [[8.9117, 0.0, 0.0], [4.4559, 8.186, 0.0], [0.0, 0.0, 25.8702]], "boundary_at_z_A": 12.94, "symbols": "Mo Mo Mo Mo Mo Mo Mo Mo Mo Mo Mo Mo Mo Mo Mo Mo Mo Mo Mo Mo Mo Mo Mo Mo Mo Mo Mo Mo Mo Mo Mo Mo Mo Mo Mo Mo Mo Mo Mo Mo Mo Mo Mo Mo Mo Mo Mo Mo Mo Mo Mo Mo Mo Mo Mo Mo Mo Mo Mo Mo Mo Mo Mo Mo Mo Mo Mo Mo Mo Mo Mo Mo Mo Mo Mo Mo Mo Mo Mo Mo Mo Mo Mo Mo Mo Mo Mo Mo Mo Mo Mo Mo Mo Mo Mo Mo Mo Mo Mo Mo Mo Mo Mo Mo Mo Mo Mo Mo Mo Mo Mo Mo Mo Mo Mo Mo Mo Mo Al", "lowest_form_A": [[2.23, 0.47, 0.0], [0.0, 2.27, 1.36], [0.0, 2.27, 24.51], [6.68, 0.47, 0.0], [4.46, 2.27, 1.36], [4.46, 2.27, 24.51], [6.68, 3.2, 0.0], [4.46, 5.0, 1.36], [4.46, 5.0, 24.51], [6.68, 5.92, 0.0], [4.46, 7.73, 1.36], [4.46, 7.73, 24.51], [11.14, 3.2, 0.0], [8.91, 5.0, 1.36], [8.91, 5.0, 24.51], [11.14, 5.92, 0.0], [8.91, 7.73, 1.36], [8.91, 7.73, 24.51], [2.23, 1.38, 2.62], [-0.0, 0.45, 3.91], [2.22, 2.28, 5.2], [-0.0, 1.39, 6.5], [2.24, 0.47, 7.77], [-0.0, 2.28, 9.11], [2.26, 1.39, 10.31], [2.2, 2.25, 12.91], [-0.01, 0.43, 14.24], [2.21, 1.36, 15.52], [-0.0, 2.26, 16.78], [2.22, 0.46, 18.09], [-0.0, 1.36, 19.39], [2.22, 2.27, 20.68], [-0.0, 0.44, 21.96], [2.23, 1.37, 23.25], [6.68, 1.38, 2.62], [4.45, 0.45, 3.91], [6.68, 2.28, 5.2], [4.45, 1.37, 6.48], [6.67, 0.47, 7.77], [4.45, 2.29, 9.05], [6.64, 1.38, 10.31], [4.45, 0.42, 11.58], [6.69, 2.25, 12.91], [4.45, 0.46, 14.28], [6.69, 1.36, 15.52], [4.45, 2.28, 16.81], [6.68, 0.46, 18.09], [4.45, 1.36, 19.39], [6.68, 2.27, 20.68], [4.45, 0.44, 21.96], [6.68, 1.37, 23.25], [6.68, 4.1, 2.62], [4.45, 3.18, 3.91], [6.68, 5.01, 5.19], [4.45, 4.1, 6.5], [6.69, 3.21, 7.78], [4.45, 5.01, 9.07], [6.69, 4.09, 10.35], [4.45, 3.23, 11.58], [6.67, 4.99, 12.91], [4.45, 3.16, 14.27], [6.7, 4.08, 15.53], [4.45, 5.0, 16.81], [6.68, 3.18, 18.09], [4.45, 4.09, 19.39], [6.68, 5.0, 20.68], [4.45, 3.17, 21.96], [6.68, 4.1, 23.25], [6.68, 6.83, 2.62], [4.45, 5.91, 3.91], [6.68, 7.74, 5.19], [4.45, 6.84, 6.5], [6.69, 5.93, 7.77], [4.45, 7.75, 9.05], [6.64, 6.83, 10.35], [4.45, 5.97, 11.59], [6.66, 7.72, 12.93], [4.45, 5.87, 14.3], [6.68, 6.81, 15.53], [4.45, 7.73, 16.81], [6.68, 5.91, 18.09], [4.45, 6.82, 19.39], [6.68, 7.73, 20.68], [4.45, 5.9, 21.96], [6.68, 6.83, 23.25], [11.14, 4.1, 2.62], [8.91, 3.18, 3.91], [11.14, 5.01, 5.19], [8.91, 4.1, 6.49], [11.13, 3.21, 7.78], [8.91, 5.0, 9.1], [11.13, 4.09, 10.35], [11.14, 5.0, 12.91], [8.9, 3.2, 14.16], [11.11, 4.08, 15.53], [8.91, 5.0, 16.79], [11.13, 3.18, 18.09], [8.91, 4.08, 19.38], [11.14, 5.0, 20.68], [8.91, 3.17, 21.96], [11.14, 4.1, 23.25], [11.14, 6.83, 2.62], [8.91, 5.91, 3.91], [11.14, 7.74, 5.19], [8.91, 6.82, 6.49], [11.13, 5.93, 7.77], [8.91, 7.74, 9.06], [11.17, 6.83, 10.35], [8.91, 5.88, 11.58], [11.14, 7.72, 12.93], [8.9, 5.93, 14.27], [11.13, 6.81, 15.53], [8.91, 7.74, 16.81], [11.14, 5.91, 18.1], [8.91, 6.82, 19.39], [11.14, 7.73, 20.68], [8.91, 5.9, 21.96], [11.14, 6.83, 23.25], [-0.0, 0.76, 11.59]], "top_of_the_easiest_route_A": [[2.23, 0.47, 0.0], [0.0, 2.27, 1.36], [0.0, 2.27, 24.51], [6.68, 0.47, 0.0], [4.46, 2.27, 1.36], [4.46, 2.27, 24.51], [6.68, 3.2, 0.0], [4.46, 5.0, 1.36], [4.46, 5.0, 24.51], [6.68, 5.92, 0.0], [4.46, 7.73, 1.36], [4.46, 7.73, 24.51], [11.14, 3.2, 0.0], [8.91, 5.0, 1.36], [8.91, 5.0, 24.51], [11.14, 5.92, 0.0], [8.91, 7.73, 1.36], [8.91, 7.73, 24.51], [2.23, 1.38, 2.62], [-0.0, 0.47, 3.91], [2.22, 2.3, 5.19], [-0.0, 1.41, 6.48], [2.23, 0.51, 7.78], [-0.0, 2.31, 9.11], [2.23, 1.43, 10.33], [2.25, 2.29, 12.88], [2.25, 1.3, 15.56], [-0.0, 2.2, 16.87], [2.23, 0.41, 18.11], [-0.0, 1.33, 19.4], [2.22, 2.24, 20.69], [-0.0, 0.42, 21.96], [2.23, 1.36, 23.26], [6.68, 1.38, 2.62], [4.46, 0.47, 3.91], [6.68, 2.3, 5.19], [4.45, 1.41, 6.49], [6.68, 0.51, 7.78], [4.45, 2.34, 9.05], [6.67, 1.43, 10.33], [4.45, 0.51, 11.58], [6.65, 2.29, 12.88], [4.45, 0.36, 14.25], [6.64, 1.3, 15.55], [4.45, 2.22, 16.82], [6.68, 0.41, 18.11], [4.45, 1.32, 19.39], [6.68, 2.24, 20.68], [4.45, 0.43, 21.96], [6.69, 1.36, 23.26], [6.68, 4.11, 2.62], [4.45, 3.2, 3.91], [6.68, 5.03, 5.19], [4.45, 4.13, 6.49], [6.69, 3.24, 7.77], [4.45, 5.05, 9.06], [6.68, 4.16, 10.33], [4.45, 3.26, 11.6], [6.66, 5.0, 12.98], [4.45, 3.15, 14.3], [6.7, 4.01, 15.53], [4.45, 4.96, 16.82], [6.67, 3.14, 18.11], [4.45, 4.06, 19.38], [6.68, 4.98, 20.68], [4.45, 3.16, 21.97], [6.68, 4.09, 23.25], [6.68, 6.84, 2.62], [4.45, 5.92, 3.9], [6.68, 7.76, 5.19], [4.45, 6.87, 6.49], [6.69, 5.96, 7.78], [4.45, 7.79, 9.05], [6.64, 6.9, 10.38], [4.45, 5.96, 11.6], [6.64, 7.72, 12.99], [4.45, 5.85, 14.32], [6.66, 6.76, 15.54], [4.45, 7.71, 16.76], [6.68, 5.87, 18.1], [4.45, 6.79, 19.37], [6.68, 7.7, 20.68], [4.46, 5.88, 21.96], [6.68, 6.82, 23.26], [11.14, 4.11, 2.62], [8.91, 3.2, 3.91], [11.14, 5.04, 5.19], [8.91, 4.12, 6.5], [11.13, 3.24, 7.77], [8.91, 5.1, 9.07], [11.13, 4.16, 10.34], [8.9, 3.36, 11.62], [11.14, 5.0, 12.98], [8.91, 2.25, 14.26], [11.11, 4.01, 15.53], [8.91, 4.92, 16.77], [11.15, 3.15, 18.11], [8.91, 4.06, 19.4], [11.14, 4.98, 20.68], [8.91, 3.16, 21.96], [11.14, 4.09, 23.25], [11.14, 6.84, 2.62], [8.91, 5.92, 3.91], [11.14, 7.76, 5.19], [8.91, 6.86, 6.48], [11.13, 5.96, 7.78], [8.91, 7.79, 9.06], [11.18, 6.9, 10.38], [8.9, 6.04, 11.61], [11.16, 7.72, 12.99], [8.9, 5.82, 14.29], [11.16, 6.76, 15.54], [8.91, 7.67, 16.81], [11.14, 5.87, 18.1], [8.91, 6.77, 19.38], [11.14, 7.7, 20.68], [8.91, 5.89, 21.97], [11.14, 6.82, 23.26], [-0.01, 0.6, 11.7]]}, "run_times": ["search for forms and paths on the learned potential PET-MAD, 20 runs (119 to 129 atoms): 3 to 2,615 s each on 8 vCPUs (AMD EPYC, Intel Xeon).", "search for forms and paths on the learned potential PET-MAD, 2 runs (119 to 121 atoms): 847 to 3,403 s each on 16 vCPUs (AMD EPYC).", "r²SCAN relaxations of forms, paths and saddles in the DFT code, 47 runs (119 to 128 atoms): 147 to 6,449 s each on 8 vCPUs (AMD EPYC, AMD EPYC 9755, Intel Xeon, Intel Xeon 6975P-C, Intel Xeon Platinum 8488C).", "r²SCAN single point, with a search for lower electronic states, in the DFT code, 26 runs (119 to 128 atoms): 33 to 62 s each on one H100.", "PBEsol stresses of the perfect crystal, for its lattice, in the DFT code (1 atoms): 5 s on 16 vCPUs (AMD EPYC).", "PBEsol single point, with a search for lower electronic states, in the DFT code, 4 runs (120 to 128 atoms): 21 to 31 s each on one H100.", "RPBE stresses of the perfect crystal, for its lattice, in the DFT code (1 atoms): 4 s on 16 vCPUs (AMD EPYC).", "RPBE single point, with a search for lower electronic states, in the DFT code, 4 runs (120 to 128 atoms): 17 to 20 s each on one H100.", "PBEsol single point, with a search for lower electronic states, in the DFT code, 5 runs (119 atoms): 387 to 660 s each on 8 vCPUs (AMD EPYC, AMD EPYC 9755, Intel Xeon).", "RPBE single point, with a search for lower electronic states, in the DFT code, 5 runs (119 atoms): 412 to 1,018 s each on 8 vCPUs (AMD EPYC, AMD EPYC 9755, Intel Xeon).", "r²SCAN single point, with a search for lower electronic states, in the DFT code (120 atoms): 39 s on one H200.", "PBEsol single point, with a search for lower electronic states, in the DFT code (120 atoms): 22 s on one H200.", "RPBE single point, with a search for lower electronic states, in the DFT code (120 atoms): 23 s on one H200.", "r²SCAN single point, with a search for lower electronic states, in the DFT code (128 atoms): 265 s on 16 vCPUs (AMD EPYC).", "PBEsol single point, with a search for lower electronic states, in the DFT code (128 atoms): 143 s on 16 vCPUs (AMD EPYC).", "RPBE single point, with a search for lower electronic states, in the DFT code (128 atoms): 108 s on 16 vCPUs (AMD EPYC)."]}